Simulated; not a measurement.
{"series": "Adsorption of the hydrides of Ge, As, Se and Br on 4H-SiC(0001), with one OH on each top Si atom", "what_changes": "the element", "about": "These values are gathered from the members' own records, and the series may have further members that aren't given here. A pair of members is compared in the methods that have both. The methods disagree on it if two put it in opposite orders, each by more than any stated margin, and it's otherwise too close to tell if one is within that margin. Signs are counted likewise. A percentage is null where the mean size is within the margin. Agreement between methods doesn't show that they're right.", "quantities": [{"quantity": "adsorption energy, in eV", "methods_and_checks": ["Plane-wave PAW DFT, with one adsorbate in a periodic slab's cell. A learned potential proposed the poses, r²SCAN+rVV10 relaxed the best, and the other functionals took its lowest structure, which they relaxed again on metals and left as it was elsewhere, so another form may be lower in them. Each value is for the lowest structure found in which the adsorbate stays whole, counted from the clean slab and the free adsorbate, and is negative for binding. A member that reacted in every start, or in effect in its lowest structure, is missing. Reactions weren't searched for and no barrier was calculated, so a member with no remark on a lower product may be only metastable too. Members can also differ in their cell, as each one's coverage shows, and unlike surfaces in their slab's thickness and in how fully they're ended."], "members": [{"member": "GeH4", "note": "1.0 per nm²; no bond to the surface; its class is unchecked against measurements", "r²SCAN+rVV10": -0.2, "rev-vdW-DF2": -0.18, "RPBE-D3": -0.2, "HSE06-D3": -0.24, "ωB97M-V": -0.22}, {"member": "AsH3", "note": "1.0 per nm²; no bond to the surface; its class is unchecked against measurements", "r²SCAN+rVV10": -0.21, "rev-vdW-DF2": -0.18, "RPBE-D3": -0.2, "HSE06-D3": -0.26, "ωB97M-V": -0.23}, {"member": "HBr", "note": "1.0 per nm²; hydrogen-bonded; its class is unchecked against measurements", "r²SCAN+rVV10": -0.31, "rev-vdW-DF2": -0.27, "RPBE-D3": -0.28, "HSE06-D3": -0.32, "ωB97M-V": -0.27}], "agreement": {"margin": 0.05, "all methods": {"on_each_member's_sign": {"agree": 3, "disagree": 0}, "on_each_pair's_order": {"agree": 0, "disagree": 0, "too_close_to_tell": 3}}, "rev-vdW-DF2 against r²SCAN+rVV10": {"on_each_member's_sign": {"agree": 3, "disagree": 0}, "on_each_pair's_order": {"agree": 2, "disagree": 0, "too_close_to_tell": 1}, "mean_difference": 0.03, "mean_absolute_difference_as_percent_of_the_mean_size": 12.5, "mean_absolute_difference_in_changes_between_members_as_percent_of_their_mean_size": 18.2}, "RPBE-D3 against r²SCAN+rVV10": {"on_each_member's_sign": {"agree": 3, "disagree": 0}, "on_each_pair's_order": {"agree": 2, "disagree": 0, "too_close_to_tell": 1}, "mean_difference": 0.0133, "mean_absolute_difference_as_percent_of_the_mean_size": 5.6, "mean_absolute_difference_in_changes_between_members_as_percent_of_their_mean_size": 27.3}, "HSE06-D3 against r²SCAN+rVV10": {"on_each_member's_sign": {"agree": 3, "disagree": 0}, "on_each_pair's_order": {"agree": 2, "disagree": 0, "too_close_to_tell": 1}, "mean_difference": -0.0333, "mean_absolute_difference_as_percent_of_the_mean_size": 13.9, "mean_absolute_difference_in_changes_between_members_as_percent_of_their_mean_size": 36.4}, "ωB97M-V against r²SCAN+rVV10": {"on_each_member's_sign": {"agree": 3, "disagree": 0}, "on_each_pair's_order": {"agree": 0, "disagree": 0, "too_close_to_tell": 3}, "mean_difference": 0.0, "mean_absolute_difference_as_percent_of_the_mean_size": 11.1, "mean_absolute_difference_in_changes_between_members_as_percent_of_their_mean_size": 54.5}}}]}